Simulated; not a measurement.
{"material": "P-4m2 HgCdTe₂(112) [zincblende (110)] on P4₂/nmc ZrO₂(100)", "family": "junctions of semiconductors and insulators", "design": {"substrate": "ZrO2 P4_2/nmc", "film": "HgCdTe2", "fit": 1}, "method": "One abrupt interface between two stoichiometric slabs in vacuum, at 0 K, with the film strained to the substrate. Indices are on the axes of each space group's standard setting. Each crystal was relaxed beforehand in r²SCAN+rVV10 in VASP. The learned potential PET-MAD ranked its faces and endings, and with D3 chose the arrangement, and but for magnetic metals and some other magnets set the film's thinning and inner displacements and each slab's far face, which DFT holds as they are. r²SCAN+rVV10 in our DFT code (PAW, 480 eV, dipole correction) relaxed up to 6 Å on each side of the interface, and the same atoms of each slab alone, for up to three pairs of endings. The values are those of the pair with the highest work of separation less the cost of its two cuts, which is the potential's less what the bare slabs gain in DFT. Band edges are those of the unstrained bulk crystals in HSE06, plus any spin–orbit shift from r²SCAN in VASP, lined up by the atoms' potentials in each slab's middle, and followed to the interface along any field there.", "check_against_measurements": {"summary": "The valence offsets were compared with published measurements on 103 pairs, whatever face was measured, and the conduction offsets on 40, many of them derived from measured gaps. They were 0.91 and 0.93 eV off (root mean square). Half of the valence offsets were within 0.38 eV, but 19 missed by over 1 eV, and the worst by 3.9 eV. Sorted afterwards, those with a face that is said to be made neutral by a partly filled plane, or with a warning of a field, did no better than predicting no change, and those with a gap of over 6 eV were about 1.2 eV off. The work and the dipole are unchecked. About a fifth of the library was added after this comparison: most of its magnets, ordered alloys and semimetals, every crystal of over 24 atoms, and those with Pr, Nd or a noble gas.", "properties": {"valence offset": {"bar": "missed, with a mean error in a change of 0.92 eV, against a bar of 0.35 and 1.76 for predicting no change", "least_change_taken_as_resolved": "0.95 eV"}, "conduction offset": {"bar": "missed, with a mean error in a change of 0.70 eV, against a bar of 0.35 and 1.42 for predicting no change", "least_change_taken_as_resolved": "0.95 eV"}}}, "warnings": ["Spin–orbit coupling may close or invert HgCdTe₂'s gap, which these edges don't allow for, so they may be out by a few tenths of an eV.", "HgCdTe₂ is a small ordered cell, which stands for a crystal whose mixed atoms are usually disordered. Its gap and band edges may differ from a random one's by a few tenths of an eV.", "Nothing tests how far the two crystals would react in time, or whether this interface could be grown. Other faces, endings or oxygen contents can give very different values."], "substrate": {"formula": "ZrO2", "space_group": "P4_2/nmc", "lattice_lengths_A": [3.596, 3.596, 5.201], "face": "(100)", "cells_in_the_ending": 1, "outer_planes_before_relaxing": "ZrO₂, ZrO₂ at 1.8 Å", "on_the_relaxed_bare_face": "each element's outermost atom lies at a depth of 0.0 Å for O and 0.3 Å for Zr", "hse06_gap_eV": 5.69, "r2scan_rvv10_gap_without_spin_orbit_coupling_eV": 4.58, "spin_orbit_coupling_included": true, "bare_ionisation_energy_eV": 7.11, "bare_electron_affinity_eV": 1.42}, "film": {"formula": "HgCdTe2", "space_group": "P-4m2", "lattice_lengths_A": [4.609, 4.609, 6.555], "face": "(112)", "cells_in_the_ending": 1, "outer_planes_before_relaxing": "HgCdTe₂, HgCdTe₂ at 2.3 Å", "on_the_relaxed_bare_face": "each element's outermost atom lies at a depth of 0.0 Å for Te, 0.9 Å for Cd and 0.9 Å for Hg", "note": "The lattice lengths are the unstrained crystal's, and the bare levels the strained film's.", "hse06_gap_eV": 0.43, "r2scan_rvv10_gap_without_spin_orbit_coupling_eV": 0.29, "spin_orbit_coupling_included": true, "bare_ionisation_energy_eV": 5.1, "bare_electron_affinity_eV": 4.67}, "fit": "1 cell of HgCdTe₂(112) on 3 of ZrO₂(100), with [1-10] along [011], in 56.1 Å² and 139 atoms; the film is strained by −2.4% and −4.6% in the plane and +3.6% along its normal", "values": {"valence_offset_eV": 3.13, "conduction_offset_eV": -2.13, "work_of_separation_J_per_m2": 0.47, "shortest_distance_across_A": 2.27, "interface_dipole_eV": 1.12, "alignment": "straddling (type I), with the lower conduction edge in HgCdTe₂ and the higher valence edge in HgCdTe₂"}, "standard_errors": {}, "definitions": {"valence_offset_eV": "The film's valence edge less the substrate's.", "conduction_offset_eV": "The film's conduction edge less the substrate's.", "work_of_separation_J_per_m2": "The energy to part the interface into two relaxed slabs, with the film still strained.", "shortest_distance_across_A": "The shortest distance between an atom of the substrate and one of the film.", "interface_dipole_eV": "How far joining raises the film's levels against the substrate's, from where a common vacuum level puts them."}, "search": ["the learned potential PET-MAD, with D3's dispersion, relaxed 32 placings, and has a work of separation of 0.50 J/m² for this one", "ZrO₂ ends, before relaxing and in one cell of its face, in ZrO₂, ZrO₂ at 1.8 Å", "HgCdTe₂ ends, before relaxing and in one cell of its face, in HgCdTe₂, HgCdTe₂ at 2.3 Å", "HgCdTe₂'s indices are on its ordered cell's axes, and its (112) is the (110) face of its parent zincblende"], "other_endings": [], "bonding": "shortest distance across 2.27 Å (Cd–O, the film's atom first); contacts within 1.17 times their covalent radii and 0.7 Å of both atoms' shortest: Cd–O 3.6 per nm² at 2.27–2.45 Å, Te–Zr 1.8 per nm² at 3.05 Å", "structure": {"cell_A": [[3.596, 5.201, 0.0], [-7.192, 5.201, 0.0], [0.0, 0.0, 56.0]], "symbols": "Zr O O Zr O O Zr O O Zr O O Zr O O Zr O O Zr O O Zr O O Zr O O Zr O O Zr O O Zr O O Zr O O Zr O O Zr O O Zr O O Zr O O Zr O O Zr O O Zr O O Zr O O Zr O O Zr O O Zr O O Zr O O Zr O O Zr O O Zr O O Zr O O Zr O O Zr O O Zr O O Zr O O Te Hg Cd Te Te Hg Cd Te Te Hg Cd Te Te Hg Cd Te Te Hg Cd Te Te Hg Cd Te Te Hg Cd Te Te Hg Cd Te Te Hg Cd Te Te Hg Cd Te", "substrate_atoms": 99, "positions_from_the_learned_potential_A": [[-3.6, 7.31, 7.04], [-1.8, 6.18, 6.71], [-1.8, 8.63, 6.76], [-1.8, 4.76, 8.31], [-3.59, 5.95, 8.56], [-3.6, 8.59, 8.6], [-3.59, 7.75, 10.53], [-1.8, 6.8, 10.53], [-5.4, 4.19, 10.37], [-1.8, 5.2, 12.22], [-3.6, 6.24, 12.22], [-3.6, 8.84, 12.22], [-3.6, 7.8, 14.01], [-1.8, 6.76, 14.01], [-5.39, 4.16, 14.01], [-1.8, 5.2, 15.81], [-3.6, 6.24, 15.81], [-3.6, 8.84, 15.81], [-3.6, 7.8, 17.61], [-1.8, 6.76, 17.61], [-5.39, 4.16, 17.61], [-1.8, 5.2, 19.41], [-3.6, 6.24, 19.41], [-3.6, 8.84, 19.41], [-3.59, 7.73, 21.1], [-1.79, 6.81, 21.11], [-5.34, 4.18, 21.25], [-1.8, 4.87, 23.27], [-3.63, 6.07, 23.02], [-3.59, 8.71, 22.95], [-3.59, 7.48, 24.55], [-1.84, 6.35, 24.84], [-1.9, 8.86, 24.85], [-0.0, 2.11, 7.04], [-5.39, 6.18, 6.71], [1.8, 3.43, 6.76], [-5.39, 4.76, 8.31], [0.0, 0.75, 8.56], [-0.0, 3.39, 8.6], [0.0, 2.55, 10.53], [-5.39, 6.8, 10.53], [1.8, 4.19, 10.37], [-5.39, 5.2, 12.22], [0.0, 1.04, 12.22], [0.0, 3.64, 12.22], [0.0, 2.6, 14.01], [-5.39, 6.76, 14.01], [1.8, 4.16, 14.01], [-5.39, 5.2, 15.81], [0.0, 1.04, 15.81], [0.0, 3.64, 15.81], [0.0, 2.6, 17.61], [-5.39, 6.76, 17.61], [1.8, 4.16, 17.61], [-5.39, 5.2, 19.41], [0.0, 1.04, 19.41], [0.0, 3.64, 19.41], [0.01, 2.56, 21.1], [-5.4, 6.78, 21.12], [1.78, 4.17, 21.22], [-5.38, 4.89, 23.21], [0.07, 0.86, 23.13], [-0.03, 3.47, 22.97], [-0.02, 2.31, 24.61], [-5.26, 6.31, 25.08], [1.76, 3.56, 24.74], [-0.0, 7.31, 7.04], [1.8, 6.18, 6.71], [-1.8, 3.43, 6.76], [1.8, 4.76, 8.31], [0.0, 5.95, 8.56], [-3.6, 3.39, 8.6], [0.0, 7.75, 10.53], [-1.8, 1.6, 10.53], [-1.8, 4.19, 10.37], [1.8, 5.2, 12.22], [0.0, 6.24, 12.22], [-3.6, 3.64, 12.22], [-3.6, 2.6, 14.01], [-1.8, 1.56, 14.01], [-1.8, 4.16, 14.01], [1.8, 5.2, 15.81], [0.0, 6.24, 15.81], [-3.6, 3.64, 15.81], [-3.6, 2.6, 17.61], [-1.8, 1.56, 17.61], [-1.8, 4.16, 17.61], [1.8, 5.2, 19.41], [0.0, 6.24, 19.41], [-3.6, 3.64, 19.41], [0.01, 7.77, 21.13], [-1.78, 1.57, 21.21], [-1.85, 4.19, 21.24], [1.79, 4.91, 23.2], [-0.03, 6.02, 23.04], [-3.59, 3.46, 23.08], [-0.0, 7.39, 24.66], [1.77, 6.33, 24.79], [-1.68, 3.6, 24.88], [-0.38, 4.0, 49.29], [2.24, 3.77, 48.36], [-1.41, 6.4, 48.4], [-4.03, 6.52, 49.23], [-3.87, 2.88, 46.55], [-1.04, 3.08, 46.76], [-4.71, 5.55, 46.68], [-0.31, 0.31, 46.53], [-3.93, 6.74, 44.22], [-1.14, 6.78, 44.23], [2.45, 4.2, 44.21], [-0.32, 4.1, 44.22], [3.27, 5.43, 41.82], [-4.72, 5.47, 41.84], [-1.14, 2.9, 41.82], [-0.31, 7.99, 41.83], [-0.32, 4.12, 39.43], [2.48, 4.16, 39.44], [-1.12, 6.79, 39.42], [-3.9, 6.69, 39.43], [-0.31, 8.02, 37.04], [-1.1, 2.86, 37.05], [-4.71, 5.48, 37.03], [3.3, 5.38, 37.04], [-3.89, 6.71, 34.64], [-1.09, 6.75, 34.66], [2.49, 4.18, 34.64], [-0.28, 4.07, 34.65], [3.31, 5.4, 32.25], [-4.68, 5.44, 32.26], [-1.09, 2.87, 32.24], [-0.27, 7.96, 32.25], [-0.04, 4.29, 30.12], [-4.3, 9.1, 29.98], [-1.32, 6.79, 29.85], [-4.04, 6.4, 29.63], [-3.65, 2.78, 27.65], [-0.88, 2.43, 28.4], [-5.16, 4.95, 26.88], [2.92, 5.1, 27.45]], "relaxed_positions_A": [[-3.6, 7.31, 7.04], [-1.8, 6.18, 6.71], [-1.8, 8.63, 6.76], [-1.8, 4.76, 8.31], [-3.59, 5.95, 8.56], [-3.6, 8.59, 8.6], [-3.59, 7.75, 10.53], [-1.8, 6.8, 10.53], [-5.4, 4.19, 10.37], [-1.8, 5.2, 12.22], [-3.6, 6.24, 12.22], [-3.6, 8.84, 12.22], [-3.6, 7.8, 14.01], [-1.8, 6.76, 14.01], [-5.39, 4.16, 14.01], [-1.8, 5.2, 15.81], [-3.6, 6.24, 15.81], [-3.6, 8.84, 15.81], [-3.6, 7.8, 17.61], [-1.8, 6.76, 17.61], [-5.39, 4.16, 17.61], [-1.8, 5.2, 19.41], [-3.6, 6.24, 19.41], [-3.6, 8.84, 19.41], [-3.6, 7.74, 21.11], [-1.79, 6.81, 21.1], [-5.34, 4.19, 21.25], [-1.79, 4.87, 23.27], [-3.63, 6.1, 23.0], [-3.58, 8.72, 22.96], [-3.58, 7.48, 24.55], [-1.83, 6.33, 24.82], [-1.9, 8.84, 24.86], [-0.0, 2.11, 7.04], [-5.39, 6.18, 6.71], [1.8, 3.43, 6.76], [-5.39, 4.76, 8.31], [0.0, 0.75, 8.56], [-0.0, 3.39, 8.6], [0.0, 2.55, 10.53], [-5.39, 6.8, 10.53], [1.8, 4.19, 10.37], [-5.39, 5.2, 12.22], [0.0, 1.04, 12.22], [0.0, 3.64, 12.22], [0.0, 2.6, 14.01], [-5.39, 6.76, 14.01], [1.8, 4.16, 14.01], [-5.39, 5.2, 15.81], [0.0, 1.04, 15.81], [0.0, 3.64, 15.81], [0.0, 2.6, 17.61], [-5.39, 6.76, 17.61], [1.8, 4.16, 17.61], [-5.39, 5.2, 19.41], [0.0, 1.04, 19.41], [0.0, 3.64, 19.41], [0.0, 2.56, 21.11], [-5.41, 6.79, 21.1], [1.79, 4.17, 21.22], [-5.38, 4.88, 23.24], [0.08, 0.88, 23.12], [-0.03, 3.5, 22.97], [-0.02, 2.31, 24.61], [-5.25, 6.29, 25.07], [1.77, 3.55, 24.73], [-0.0, 7.31, 7.04], [1.8, 6.18, 6.71], [-1.8, 3.43, 6.76], [1.8, 4.76, 8.31], [0.0, 5.95, 8.56], [-3.6, 3.39, 8.6], [0.0, 7.75, 10.53], [-1.8, 1.6, 10.53], [-1.8, 4.19, 10.37], [1.8, 5.2, 12.22], [0.0, 6.24, 12.22], [-3.6, 3.64, 12.22], [-3.6, 2.6, 14.01], [-1.8, 1.56, 14.01], [-1.8, 4.16, 14.01], [1.8, 5.2, 15.81], [0.0, 6.24, 15.81], [-3.6, 3.64, 15.81], [-3.6, 2.6, 17.61], [-1.8, 1.56, 17.61], [-1.8, 4.16, 17.61], [1.8, 5.2, 19.41], [0.0, 6.24, 19.41], [-3.6, 3.64, 19.41], [0.0, 7.77, 21.14], [-1.79, 1.57, 21.19], [-1.84, 4.18, 21.24], [1.79, 4.91, 23.19], [-0.04, 6.04, 23.01], [-3.59, 3.48, 23.09], [-0.0, 7.39, 24.66], [1.77, 6.32, 24.77], [-1.67, 3.59, 24.87], [-0.4, 4.03, 49.32], [2.23, 3.8, 48.39], [-1.42, 6.43, 48.43], [-4.04, 6.56, 49.26], [-3.88, 2.91, 46.58], [-1.06, 3.11, 46.79], [-4.72, 5.59, 46.71], [-0.32, 0.35, 46.56], [-3.94, 6.77, 44.25], [-1.15, 6.81, 44.26], [2.44, 4.24, 44.24], [-0.34, 4.14, 44.25], [3.26, 5.47, 41.86], [-4.73, 5.51, 41.87], [-1.15, 2.93, 41.85], [-0.33, 8.03, 41.86], [-0.33, 4.16, 39.46], [2.47, 4.2, 39.47], [-1.14, 6.83, 39.45], [-3.91, 6.72, 39.46], [-0.32, 8.05, 37.07], [-1.12, 2.89, 37.08], [-4.72, 5.52, 37.06], [3.29, 5.41, 37.07], [-3.9, 6.74, 34.67], [-1.11, 6.78, 34.69], [2.48, 4.21, 34.67], [-0.29, 4.11, 34.68], [3.3, 5.44, 32.28], [-4.69, 5.48, 32.29], [-1.11, 2.9, 32.27], [-0.28, 8.0, 32.28], [-0.02, 4.33, 30.16], [-4.27, 9.15, 29.98], [-1.35, 6.8, 29.91], [-4.07, 6.44, 29.64], [-3.71, 2.77, 27.65], [-0.98, 2.51, 28.46], [-5.21, 4.96, 26.91], [2.89, 5.21, 27.46]], "largest_force_eV_per_A": 0.037}, "run_times": ["structure search with the learned potential PET-MAD and D3 (139 atoms): 279 s on 16 vCPUs (Intel Xeon).", "r²SCAN+rVV10 potentials and edges of a bulk crystal in our DFT code, 2 runs (4 to 6 atoms): 4 s each on 16 vCPUs (AMD EPYC).", "HSE06 band edges of a bulk crystal in our DFT code, 2 runs (4 to 6 atoms): 6 to 8 s each on 16 vCPUs (AMD EPYC).", "r²SCAN+rVV10 relaxation of a slab in our DFT code, 3 runs (40 to 139 atoms): 76 to 1,171 s each on 16 vCPUs (AMD EPYC, Intel Xeon).", "r²SCAN+rVV10 single point of a slab in our DFT code, 3 runs (40 to 139 atoms): 45 to 368 s each on 16 vCPUs (AMD EPYC, Intel Xeon)."]}